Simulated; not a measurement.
{"series": "Adsorption of ammonia and the primary amines, RNH2, on hydroxylated α-Al₂O₃(0001), with 15.3 bridging OH per nm²", "what_changes": "the group R", "about": "These values are gathered from the members' own records, and the series may have further members that aren't given here. A pair of members is compared in the methods that have both. The methods disagree on it if two put it in opposite orders, each by more than any stated margin, and it's otherwise too close to tell if one is within that margin. Signs are counted likewise. A percentage is null where the mean size is within the margin. Agreement between methods doesn't show that they're right.", "quantities": [{"quantity": "adsorption energy, in eV", "methods_and_checks": ["Plane-wave PAW DFT, with one adsorbate in a periodic slab's cell. A learned potential proposed the poses, r²SCAN+rVV10 relaxed the best, and the other functionals took its lowest structure, which they relaxed again on metals and left as it was elsewhere, so another form may be lower in them. Each value is for the lowest structure found in which the adsorbate stays whole, counted from the clean slab and the free adsorbate, and is negative for binding. A member that reacted in every start, or in effect in its lowest structure, is missing. Reactions weren't searched for and no barrier was calculated, so a member with no remark on a lower product may be only metastable too. Members can also differ in their cell, as each one's coverage shows, and unlike surfaces in their slab's thickness and in how fully they're ended."], "members": [{"member": "NH3", "note": "0.7 per nm²; hydrogen-bonded; its class is unchecked against measurements", "r²SCAN+rVV10": -0.54, "rev-vdW-DF2": -0.51, "RPBE-D3": -0.52, "HSE06-D3": -0.56, "ωB97M-V": -0.47}, {"member": "MeNH2", "note": "0.7 per nm²; hydrogen-bonded; its class is unchecked against measurements", "r²SCAN+rVV10": -0.57, "rev-vdW-DF2": -0.54, "RPBE-D3": -0.56, "HSE06-D3": -0.58, "ωB97M-V": -0.56}, {"member": "EtNH2", "note": "0.7 per nm²; hydrogen-bonded; its class is unchecked against measurements", "r²SCAN+rVV10": -0.63, "rev-vdW-DF2": -0.59, "RPBE-D3": -0.63, "HSE06-D3": -0.64, "ωB97M-V": -0.62}, {"member": "iPrNH2", "note": "0.7 per nm²; hydrogen-bonded; its class is unchecked against measurements", "r²SCAN+rVV10": -0.65, "rev-vdW-DF2": -0.61, "RPBE-D3": -0.66, "HSE06-D3": -0.68, "ωB97M-V": -0.65}, {"member": "BuNH2", "note": "0.7 per nm²; hydrogen-bonded; its class is unchecked against measurements", "r²SCAN+rVV10": -0.77, "rev-vdW-DF2": -0.7, "RPBE-D3": -0.78, "HSE06-D3": -0.8, "ωB97M-V": -0.8}, {"member": "tBuNH2", "note": "0.7 per nm²; hydrogen-bonded; its class is unchecked against measurements", "r²SCAN+rVV10": -0.66, "rev-vdW-DF2": -0.61, "RPBE-D3": -0.66, "HSE06-D3": -0.69, "ωB97M-V": -0.67}, {"member": "aniline", "note": "0.7 per nm²; hydrogen-bonded; its class is unchecked against measurements", "r²SCAN+rVV10": -0.74, "rev-vdW-DF2": -0.65, "RPBE-D3": -0.74, "HSE06-D3": -0.82, "ωB97M-V": -0.78}], "agreement": {"margin": 0.05, "all methods": {"on_each_member's_sign": {"agree": 7, "disagree": 0}, "on_each_pair's_order": {"agree": 13, "disagree": 0, "too_close_to_tell": 8}}, "rev-vdW-DF2 against r²SCAN+rVV10": {"on_each_member's_sign": {"agree": 7, "disagree": 0}, "on_each_pair's_order": {"agree": 13, "disagree": 0, "too_close_to_tell": 8}, "mean_difference": 0.05, "mean_absolute_difference_as_percent_of_the_mean_size": 7.7, "mean_absolute_difference_in_changes_between_members_as_percent_of_their_mean_size": 25.5}, "RPBE-D3 against r²SCAN+rVV10": {"on_each_member's_sign": {"agree": 7, "disagree": 0}, "on_each_pair's_order": {"agree": 16, "disagree": 0, "too_close_to_tell": 5}, "mean_difference": 0.00143, "mean_absolute_difference_as_percent_of_the_mean_size": 1.1, "mean_absolute_difference_in_changes_between_members_as_percent_of_their_mean_size": 12.3}, "HSE06-D3 against r²SCAN+rVV10": {"on_each_member's_sign": {"agree": 7, "disagree": 0}, "on_each_pair's_order": {"agree": 16, "disagree": 0, "too_close_to_tell": 5}, "mean_difference": -0.03, "mean_absolute_difference_as_percent_of_the_mean_size": 4.6, "mean_absolute_difference_in_changes_between_members_as_percent_of_their_mean_size": 24.5}, "ωB97M-V against r²SCAN+rVV10": {"on_each_member's_sign": {"agree": 7, "disagree": 0}, "on_each_pair's_order": {"agree": 16, "disagree": 0, "too_close_to_tell": 5}, "mean_difference": 0.00143, "mean_absolute_difference_as_percent_of_the_mean_size": 3.7, "mean_absolute_difference_in_changes_between_members_as_percent_of_their_mean_size": 40.6}}}]}